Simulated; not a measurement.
{"property": "cleavage with guests", "host": "Cu", "host_structure": "fcc", "plane": "(1 1 0)", "guest": "H between sites", "coverage": "2.77 per nm², which is 1 in 4 of the plane's own cells", "series": ["The cleavage of fcc Cu on (1 1 0), with guests between sites, 1 in 4 cells", "The cleavage of fcc Cu on (1 1 0), with H between sites"], "definition": "The guests lie in an ordered sheet at the cut. The work of separation is the energy to part the crystal at a cut, per unit area, and so is the sum of the two new faces' energies. The rigid one moves the two sides apart with no atom relaxed, and the traction is its slope with the opening. The relaxed work's change for each guest is the guest's energy on the new face less that in the crystal, which is the segregation energy in Rice and Wang's theory of embrittlement. A negative one weakens the crystal. The number of guests is fixed, as in a fast fracture, and every cell is neutral. The relaxed work takes them from their lowest form in the crystal to their lowest on a face, and the rigid one parts the crystal as it has relaxed around them. The rigid values are those of one cut. The cut one layer further along, or one that leaves the guests on the other half, can be weaker. Other defects of the same atoms in the crystal, such as a guest on a host atom's site, with that atom pushed out, weren't searched, and may be lower. The z axis is the plane's normal, so a slab's upper face is (1 1 0).", "method": "r²SCAN in VASP 6.6.1 (a patched build), on 40 sites that are 12.6 Å thick, in a cell of 6.19 × 6.19 Å at 71°, with about 12.5 Å of vacuum once they're apart. The learned potential PET-MAD ranked the plane's cuts, of which r²SCAN's lowest was taken, and searched the clean faces for a reconstruction in this cell. It then relaxed the guest from a grid over the faces and from just under them, and from the crystal's empty spheres near the cut, in 166 relaxations. r²SCAN relaxed the lowest forms, and every value and structure here is DFT's. In the crystal the plane's lattice and the cell's lean were held, and its height relaxed on the coarser mesh, so the traction at no opening isn't quite zero. The guest was given no moment of its own in its relaxations. Proposed forms in which a layer peels off, or a whole dense plane of a clean face slides onto other sites, were left out, since in a metastable crystal they begin another phase. The slab's middle, with 8 of its atoms, was held as in the crystal. The rest was relaxed on 25 k-points, and the energy is on 72 k-points, with Methfessel–Paxton smearing of 0.3 eV and, where its faces differ, a dipole correction. A relaxation had that only if the slab has a gap and its two vacuum levels differ by over 1 eV. The closed cell has the same points in the plane, and its cut was opened by lengthening its third vector, with fewer points along that as it opens, which can move the curve's tail by up to 3% of the work. All values are from plane waves to 600 eV and the PAW datasets Cu_GW and H_GW. Stresses were corrected for the basis's Pulay stress. The clean cells were run without spin. PBEsol, RPBE and r²SCAN+rVV10 repeated the key energies, and the traction at r²SCAN's peak, as single points on its structures, strained to their own lattices, but for r²SCAN+rVV10, which is on r²SCAN's. The other functionals had the starting moments of r²SCAN's magnetic states, and tried no others. Bader's charges are from critic2. Neighbours are listed out to 3.08 Å, or to 1.22 times the nearest one's distance if that is more, and gaps are those on the k-mesh. There is no spin–orbit coupling, zero-point motion or temperature.", "known_errors": "On the cases calculated so far, the main method passed its check against published measurements, most of them taken from abstracts or at second hand: against hydrogen's measured heats of adsorption on metals, less those of solution, the sign was right in 16 of 16. The size was off by 27% (0.19 eV) at the median of 16, and typically 1.3 times the measured one, and the order was right in 96% of the pairs whose measurements differ by over 30%. In a few tests, a finer k-mesh, a thicker slab or single points in a second code, our DFT code, moved a guest's change in the relaxed work by about 0.01 eV, or under 1% of its cell's work. A harder search of 9 random cases moved none by over 0.01 eV. Those forms are included, but a face, or a guest on a site, may have a lower one too. The changes in the rigid work and the traction depend far more on the guest's form, and on how it lies to the cut: with N in AlN, two equally low forms give the first as 0.0 and −1.0 eV. ", "change_in_the_relaxed_work_eV_per_guest": {"r2SCAN": -0.69, "PBEsol": -0.55, "RPBE": -0.59, "r2SCAN+rVV10": -0.68}, "agreement_on_that_change": "The methods agree on the sign. They span 0.14 eV, or 22% of their mean size.", "change_in_the_relaxed_work_percent": {"r2SCAN": -8.3, "PBEsol": -6.4, "RPBE": -9.3, "r2SCAN+rVV10": -7.1}, "change_in_the_rigid_work_eV_per_guest": {"r2SCAN": -0.51, "PBEsol": -0.46, "RPBE": -0.41, "r2SCAN+rVV10": -0.51}, "change_in_the_peak_traction_percent": {"r2SCAN": -5.0, "PBEsol": -4.2, "RPBE": -3.9, "r2SCAN+rVV10": -4.7}, "agreement_on_the_traction's_change": "The methods agree on the sign. They span 1.1 percentage points, or 25% of their mean size.", "relaxed_work_of_separation_J_per_m2": {"with_guests": {"r2SCAN": 3.37, "PBEsol": 3.61, "RPBE": 2.4, "r2SCAN+rVV10": 3.96}, "clean": {"r2SCAN": 3.67, "PBEsol": 3.85, "RPBE": 2.65, "r2SCAN+rVV10": 4.27}}, "peak_traction_GPa": {"with_guests": {"r2SCAN": 21.5, "PBEsol": 23.0, "RPBE": 16.8, "r2SCAN+rVV10": 23.3}, "clean": {"r2SCAN": 22.6, "PBEsol": 24.0, "RPBE": 17.5, "r2SCAN+rVV10": 24.4}}, "cut": {"bonds_broken_in_the_cell": "24 Cu–Cu of 2.53 Å", "outermost_atoms": "4 Cu on both faces", "gap_between_its_atomic_planes_ang": 1.26}, "perfect_crystal_r2SCAN": {"space_group": "Fm-3m (225)", "conventional_cell_to_which_the_indices_refer": {"a_ang": 3.573}, "atoms": [{"element": "Cu", "neighbours_ang": "12 Cu at 2.527", "bader_charge_e": 0.0}]}, "guest_in_the_crystal_r2SCAN": {"distance_from_the_cut's_middle_ang": 0.65, "neighbours_ang": "6 Cu at 1.829", "bader_charge_e": -0.27, "expansion_along_the_normal_ang": 0.05, "starts_on_the_coarser_mesh": [{"start": "one of the search's", "ended": "as the one given"}, {"start": "one of the search's", "energy_eV": 0.2, "distance_from_the_cut's_middle_ang": 0.64, "neighbours_ang": "4 Cu at 1.643, 2 Cu at 2.954, 4 Cu at 2.967, 6 Cu at 3.007"}, {"start": "a shake of the best", "energy_eV": 0.0}], "structure": {"cell_ang": [[5.053, -3.573, 0.0], [5.053, 3.573, 0.0], [0.0, 0.0, 12.686]], "atoms_ang": ["Cu 1.264 1.773 0.643", "Cu 2.526 3.560 1.920", "Cu 3.791 5.335 3.202", "Cu 5.052 7.133 4.460", "Cu 6.317 8.920 5.722", "Cu 7.582 10.706 6.985", "Cu 8.844 12.494 8.248", "Cu 10.112 14.280 9.511", "Cu 11.371 16.066 10.784", "Cu 12.633 17.853 12.051", "Cu 3.791 1.812 0.643", "Cu 5.055 3.560 1.920", "Cu 6.317 5.346 3.187", "Cu 7.577 7.133 4.460", "Cu 8.844 8.919 5.723", "Cu 10.106 10.706 6.985", "Cu 11.371 12.493 8.249", "Cu 12.636 14.280 9.511", "Cu 13.897 16.077 10.769", "Cu 15.162 17.853 12.051", "Cu 6.317 1.773 0.643", "Cu 7.560 3.560 1.947", "Cu 8.844 5.357 3.202", "Cu 10.112 7.133 4.460", "Cu 11.371 8.920 5.722", "Cu 12.634 10.706 6.985", "Cu 13.897 12.492 8.248", "Cu 15.159 14.280 9.511", "Cu 16.424 16.066 10.784", "Cu 17.667 17.853 12.024", "Cu 8.844 1.735 0.643", "Cu 10.128 3.560 1.947", "Cu 11.371 5.346 3.187", "Cu 12.636 7.133 4.460", "Cu 13.897 8.921 5.723", "Cu 15.161 10.706 6.985", "Cu 16.424 12.493 8.249", "Cu 17.683 14.280 9.511", "Cu 18.951 16.055 10.769", "Cu 20.235 17.853 12.024", "H 8.844 3.560 0.643"]}}, "guest_on_a_face_r2SCAN": {"face": "upper", "height_over_the_host's_outermost_atom_ang": 1.07, "neighbours_ang": "2 Cu at 1.633, 2 Cu at 2.916", "bader_charge_e": -0.28, "work_function_eV": {"upper_face": 4.74, "lower_face": 4.41}, "starts_on_the_coarser_mesh": [{"start": "one of the search's", "ended": "as the one given"}, {"start": "one of the search's", "energy_eV": 0.02, "face": "upper", "height_over_the_host's_outermost_atom_ang": 0.53, "neighbours_ang": "2 Cu at 1.695, 1 Cu at 1.815, 2 Cu at 3.001"}, {"start": "one of the search's", "energy_eV": 0.02, "face": "upper", "height_over_the_host's_outermost_atom_ang": 0.53, "neighbours_ang": "2 Cu at 1.694, 1 Cu at 1.814, 2 Cu at 2.990"}, {"start": "a shake of the best", "energy_eV": 0.0}], "structure": {"cell_ang": [[5.053, -3.573, 0.0], [5.053, 3.573, 0.0], [0.0, 0.0, 23.9]], "atoms_ang": ["Cu 1.263 1.785 6.346", "Cu 2.527 3.573 7.481", "Cu 3.790 5.360 8.793", "Cu 5.053 7.147 10.039", "Cu 6.317 8.933 11.303", "Cu 7.580 10.720 12.567", "Cu 8.843 12.507 13.824", "Cu 10.103 14.293 15.088", "Cu 11.370 16.090 16.369", "Cu 12.648 17.867 17.506", "Cu 3.790 1.787 6.343", "Cu 5.053 3.573 7.477", "Cu 6.317 5.359 8.796", "Cu 7.580 7.147 10.039", "Cu 8.843 8.933 11.303", "Cu 10.107 10.720 12.567", "Cu 11.370 12.512 13.838", "Cu 12.637 14.293 15.088", "Cu 13.897 16.080 16.385", "Cu 15.190 17.867 17.595", "Cu 6.317 1.789 6.346", "Cu 7.580 3.573 7.477", "Cu 8.843 5.360 8.793", "Cu 10.107 7.147 10.035", "Cu 11.370 8.933 11.303", "Cu 12.633 10.720 12.567", "Cu 13.897 12.507 13.824", "Cu 15.157 14.293 15.072", "Cu 16.423 16.070 16.369", "Cu 17.657 17.867 17.595", "Cu 8.843 1.787 6.343", "Cu 10.107 3.573 7.481", "Cu 11.370 5.361 8.796", "Cu 12.633 7.147 10.035", "Cu 13.897 8.933 11.303", "Cu 15.160 10.720 12.567", "Cu 16.423 12.501 13.838", "Cu 17.690 14.293 15.072", "Cu 18.950 16.080 16.385", "Cu 20.199 17.867 17.506", "H 6.317 3.573 18.666"]}}, "clean_slab_r2SCAN": {"work_function_eV": 4.46, "largest_move_from_the_crystal's_sites_ang": 0.08}, "rigid_opening_with_guests_r2SCAN": {"columns": ["opening_ang", "energy_J_per_m2", "traction_GPa"], "rows": ["0 | 0.0 | 0.13", "0.25 | 0.247 | 16.9", "0.45 | 0.635 | 21.1", "0.56 | 0.87 | 21.5", "0.65 | 1.063 | 21.2", "0.9 | 1.567 | 19.0", "1.4 | 2.367 | 13.1", "2.2 | 3.093 | 5.89", "apart | 3.551 | –"]}, "rigid_opening_clean_r2SCAN": {"columns": ["opening_ang", "energy_J_per_m2", "traction_GPa"], "rows": ["0 | 0.0 | -0.09", "0.25 | 0.252 | 17.5", "0.45 | 0.654 | 22.1", "0.58 | 0.946 | 22.6", "0.65 | 1.104 | 22.6", "0.9 | 1.648 | 20.3", "1.4 | 2.499 | 14.0", "2.2 | 3.277 | 6.36", "apart | 3.776 | –"]}, "run_times": ["r²SCAN relaxation of the crystal, in VASP (1 atoms): 227 s on 16 vCPUs (AMD EPYC).", "a search of cuts and their faces on the learned potential PET-MAD (10 atoms): 95 s on 16 vCPUs (AMD EPYC).", "r²SCAN relaxation of a slab, in VASP (10 atoms): 244 s on 16 vCPUs (AMD EPYC).", "r²SCAN relaxation of a slab, from a shake, in VASP (10 atoms): 386 s on 16 vCPUs (AMD EPYC).", "a search of faces in a wider cell on the learned potential PET-MAD (40 atoms): 364 s on 16 vCPUs (AMD EPYC).", "r²SCAN relaxation of a slab, in VASP, 4 runs (40 to 41 atoms): 974 to 2,355 s each on 32 vCPUs (AMD EPYC, Intel Xeon).", "r²SCAN relaxation of a slab, from a shake, in VASP, 2 runs (40 to 41 atoms): 2,292 to 3,046 s each on 32 vCPUs (AMD EPYC).", "a search of a guest's sites on the learned potential PET-MAD (40 atoms): 132 s on 16 vCPUs (Intel Xeon).", "r²SCAN single point of the closed cell, in VASP, 3 runs (40 to 41 atoms): 472 to 1,756 s each on 32 vCPUs (AMD EPYC, Intel Xeon).", "r²SCAN single point of a slab, in VASP, 4 runs (40 to 41 atoms): 1,273 to 2,436 s each on 32 vCPUs (AMD EPYC, Intel Xeon).", "r²SCAN single point of a partly opened cut, in VASP, 14 runs (40 to 41 atoms): 1,155 to 2,720 s each on 32 vCPUs (AMD EPYC, Intel Xeon).", "PBEsol relaxation of the crystal, in VASP (1 atoms): 38 s on 16 vCPUs (AMD EPYC).", "PBEsol single point of the closed cell, in VASP, 2 runs (40 to 41 atoms): 603 to 961 s each on 32 vCPUs (AMD EPYC, Intel Xeon).", "PBEsol single point of a slab, in VASP, 4 runs (40 to 41 atoms): 1,142 to 2,018 s each on 32 vCPUs (AMD EPYC).", "PBEsol single point of a partly opened cut, in VASP, 2 runs (40 to 41 atoms): 966 to 1,622 s each on 32 vCPUs (AMD EPYC, Intel Xeon).", "RPBE relaxation of the crystal, in VASP (1 atoms): 43 s on 16 vCPUs (AMD EPYC).", "RPBE single point of the closed cell, in VASP, 2 runs (40 to 41 atoms): 585 to 1,269 s each on 32 vCPUs (AMD EPYC, Intel Xeon).", "RPBE single point of a slab, in VASP, 4 runs (40 to 41 atoms): 1,377 to 1,604 s each on 32 vCPUs (AMD EPYC, Intel Xeon).", "RPBE single point of a partly opened cut, in VASP, 2 runs (40 to 41 atoms): 906 to 1,455 s each on 32 vCPUs (AMD EPYC, Intel Xeon).", "r²SCAN+rVV10 single point of the closed cell, in VASP, 2 runs (40 to 41 atoms): 1,089 to 2,082 s each on 32 vCPUs (AMD EPYC).", "r²SCAN+rVV10 single point of a slab, in VASP, 4 runs (40 to 41 atoms): 1,479 to 2,315 s each on 32 vCPUs (AMD EPYC, Intel Xeon).", "r²SCAN+rVV10 single point of a partly opened cut, in VASP, 2 runs (40 to 41 atoms): 1,634 to 1,727 s each on 32 vCPUs (AMD EPYC).", "a search of a guest's sites under the faces on the learned potential PET-MAD (40 atoms): 54 s on 16 vCPUs (Intel Xeon).", "a search of a guest's sites in the crystal on the learned potential PET-MAD (40 atoms): 184 s on 16 vCPUs (AMD EPYC).", "r²SCAN relaxation of the crystal with its guest, in VASP, 2 runs (41 atoms): 1,213 to 1,556 s each on 32 vCPUs (AMD EPYC).", "r²SCAN relaxation of the crystal with its guest, from a shake, in VASP (41 atoms): 2,742 s on 32 vCPUs (AMD EPYC)."]}